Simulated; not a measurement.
{"material": "Pna2₁ CdP₂(100) on R-3m Ba₃P₂O₈(01-15)", "family": "junctions of semiconductors and insulators", "design": {"substrate": "Ba3P2O8", "film": "CdP2", "fit": 1}, "method": "One abrupt interface between two stoichiometric slabs in vacuum, at 0 K, with the film strained to the substrate. Indices are on the axes of each space group's standard setting. Each crystal was relaxed beforehand in r²SCAN+rVV10 in VASP. The learned potential PET-MAD ranked its faces and endings, and with D3 chose the arrangement, and but for magnetic metals and some other magnets set the film's thinning and inner displacements and each slab's far face, which DFT holds as they are. r²SCAN+rVV10 in our DFT code (PAW, 480 eV, dipole correction) relaxed up to 6 Å on each side of the interface, and the same atoms of each slab alone, for up to three pairs of endings. The values are those of the pair with the highest work of separation less the cost of its two cuts, which is the potential's less what the bare slabs gain in DFT. Band edges are those of the unstrained bulk crystals in HSE06, plus any spin–orbit shift from r²SCAN in VASP, lined up by the atoms' potentials in each slab's middle, and followed to the interface along any field there.", "check_against_measurements": {"summary": "The valence offsets were compared with published measurements on 103 pairs, whatever face was measured, and the conduction offsets on 40, many of them derived from measured gaps. They were 0.91 and 0.93 eV off (root mean square). Half of the valence offsets were within 0.38 eV, but 19 missed by over 1 eV, and the worst by 3.9 eV. Sorted afterwards, those with a face that is said to be made neutral by a partly filled plane, or with a warning of a field, did no better than predicting no change, and those with a gap of over 6 eV were about 1.2 eV off. The work and the dipole are unchecked. About a fifth of the library was added after this comparison: most of its magnets, ordered alloys and semimetals, every crystal of over 24 atoms, and those with Pr, Nd or a noble gas.", "properties": {"valence offset": {"bar": "missed, with a mean error in a change of 0.92 eV, against a bar of 0.35 and 1.76 for predicting no change", "least_change_taken_as_resolved": "0.95 eV"}, "conduction offset": {"bar": "missed, with a mean error in a change of 0.70 eV, against a bar of 0.35 and 1.42 for predicting no change", "least_change_taken_as_resolved": "0.95 eV"}}}, "known_limit": "Our DFT code often warns that a k-mesh, which is shifted off Γ, lacks the crystal's symmetry. For 107 bulk crystals with that warning, the HSE06 gaps were within 0.1 eV of VASP's. Its effect on the slabs is untested.", "warnings": ["Nothing tests how far the two crystals would react in time, or whether this interface could be grown. Other faces, endings or oxygen contents can give very different values."], "substrate": {"formula": "Ba3P2O8", "space_group": "R-3m", "lattice_lengths_A": [5.575, 5.575, 20.902], "face": "(01-15)", "cells_in_the_ending": 1, "outer_planes_before_relaxing": "O₃, O at 0.6 Å, Ba₃P₂ at 1.0 Å, O at 1.5 Å", "on_the_relaxed_bare_face": "each element's outermost atom lies at a depth of 0.0 Å for O, 0.9 Å for Ba and 0.9 Å for P", "hse06_gap_eV": 7.06, "r2scan_rvv10_gap_without_spin_orbit_coupling_eV": 5.98, "spin_orbit_coupling_included": true, "bare_ionisation_energy_eV": 7.41, "bare_electron_affinity_eV": 0.35}, "film": {"formula": "CdP2", "space_group": "Pna2_1", "lattice_lengths_A": [9.919, 5.402, 5.17], "face": "(100)", "cells_in_the_ending": 1, "outer_planes_before_relaxing": "Cd, P at 0.3 Å, P₂ at 1.5 Å, P at 2.7 Å", "on_the_relaxed_bare_face": "each element's outermost atom lies at a depth of 0.0 Å for P and 0.3 Å for Cd", "note": "The lattice lengths are the unstrained crystal's, and the bare levels the strained film's.", "hse06_gap_eV": 2.12, "r2scan_rvv10_gap_without_spin_orbit_coupling_eV": 1.6, "spin_orbit_coupling_included": true, "bare_ionisation_energy_eV": 5.16, "bare_electron_affinity_eV": 3.04}, "fit": "4 cells of CdP₂(100) on 2 of Ba₃P₂O₈(01-15), with [010] along [2-1-10], in 118.7 Å² and 252 atoms; the film is strained by +3.2% and +2.9% in the plane and −2.7% along its normal", "values": {"valence_offset_eV": 3.02, "conduction_offset_eV": -1.92, "work_of_separation_J_per_m2": 0.7, "shortest_distance_across_A": 2.25, "interface_dipole_eV": 0.77, "alignment": "straddling (type I), with the lower conduction edge in CdP₂ and the higher valence edge in CdP₂"}, "standard_errors": {}, "definitions": {"valence_offset_eV": "The film's valence edge less the substrate's.", "conduction_offset_eV": "The film's conduction edge less the substrate's.", "work_of_separation_J_per_m2": "The energy to part the interface into two relaxed slabs, with the film still strained.", "shortest_distance_across_A": "The shortest distance between an atom of the substrate and one of the film.", "interface_dipole_eV": "How far joining raises the film's levels against the substrate's, from where a common vacuum level puts them."}, "search": ["the learned potential PET-MAD, with D3's dispersion, relaxed 32 placings, and has a work of separation of 0.77 J/m² for this one", "Ba₃P₂O₈ ends, before relaxing and in one cell of its face, in O₃, O at 0.6 Å, Ba₃P₂ at 1.0 Å, O at 1.5 Å", "CdP₂ ends, before relaxing and in one cell of its face, in Cd, P at 0.3 Å, P₂ at 1.5 Å, P at 2.7 Å"], "other_endings": [], "bonding": "shortest distance across 2.25 Å (Cd–O, the film's atom first); contacts within 1.17 times their covalent radii and 0.7 Å of both atoms' shortest: Cd–O 3.4 per nm² at 2.25–2.32 Å, P–Ba 5.1 per nm² at 3.35–3.67 Å", "structure": {"cell_A": [[5.575, 0.0, 0.0], [0.0, 21.288, 0.0], [0.0, 0.0, 50.4]], "symbols": "O O O O Ba P Ba P Ba O O O O O O O O Ba P Ba P Ba O O O O O O O O Ba P Ba P Ba O O O O O O O O Ba P Ba P Ba O O O O O O O O Ba P Ba P Ba O O O O O O O O Ba P Ba P Ba O O O O O O O O Ba P Ba P Ba O O O O O O O O Ba P Ba P Ba O O O O O O O O Ba P Ba P Ba O O O O O O O O Ba P Ba P Ba O O O O O O O O Ba P Ba P Ba O O O O O O O O Ba P Ba P Ba O O O O Cd P P P P Cd Cd P P P P Cd Cd P P P P Cd Cd P P P P Cd Cd P P P P Cd Cd P P P P Cd Cd P P P P Cd Cd P P P P Cd Cd P P P P Cd Cd P P P P Cd Cd P P P P Cd Cd P P P P Cd Cd P P P P Cd Cd P P P P Cd Cd P P P P Cd Cd P P P P Cd", "substrate_atoms": 156, "positions_from_the_learned_potential_A": [[0.42, 1.7, 6.7], [1.26, 5.2, 6.79], [4.25, 5.09, 6.93], [2.86, 9.87, 7.32], [0.06, 9.55, 7.84], [5.57, 5.35, 7.65], [2.61, 3.12, 7.63], [0.13, 0.71, 7.81], [2.8, 7.08, 7.87], [5.55, 6.86, 8.12], [4.36, 1.03, 8.54], [1.3, 0.86, 8.85], [0.11, 4.44, 8.9], [2.8, 5.55, 9.94], [4.07, 8.72, 9.96], [1.53, 8.73, 9.94], [2.79, 3.06, 10.42], [5.56, 2.57, 10.71], [2.8, 8.92, 10.82], [0.0, 6.67, 10.91], [2.79, 4.49, 11.04], [2.78, 0.22, 11.13], [2.78, 10.37, 11.37], [1.53, 4.66, 11.93], [4.05, 4.66, 11.93], [2.79, 7.92, 11.98], [5.58, 9.11, 13.06], [4.05, 1.72, 13.1], [1.53, 1.72, 13.1], [0.0, 6.66, 13.66], [2.79, 6.19, 13.97], [2.79, 1.93, 13.98], [2.79, 10.34, 14.1], [0.0, 8.11, 14.22], [5.58, 3.84, 14.22], [2.79, 3.37, 14.53], [4.32, 8.31, 15.09], [1.26, 8.31, 15.09], [2.79, 0.92, 15.14], [5.58, 2.12, 16.22], [1.26, 5.37, 16.26], [4.32, 5.37, 16.26], [2.79, 10.31, 16.82], [0.0, 9.84, 17.13], [0.0, 5.58, 17.14], [2.79, 3.34, 17.26], [5.58, 1.11, 17.38], [2.79, 7.49, 17.38], [5.58, 7.02, 17.69], [4.32, 1.32, 18.25], [1.26, 1.32, 18.25], [0.0, 4.57, 18.3], [2.79, 5.77, 19.38], [4.05, 9.02, 19.42], [1.53, 9.02, 19.42], [2.79, 3.3, 20.0], [0.0, 2.85, 20.2], [2.78, 9.22, 20.3], [0.02, 6.97, 20.39], [2.82, 4.76, 20.54], [2.81, 0.49, 20.62], [0.01, 0.03, 20.88], [1.57, 4.94, 21.45], [4.1, 4.97, 21.39], [2.78, 8.2, 21.46], [5.52, 9.36, 22.57], [4.22, 2.14, 22.47], [1.76, 1.91, 23.04], [0.0, 6.87, 23.14], [2.85, 6.52, 23.48], [3.15, 2.34, 23.58], [5.56, 21.11, 23.61], [0.05, 8.33, 23.7], [0.25, 4.12, 23.65], [3.08, 3.82, 24.01], [4.37, 8.48, 24.61], [1.34, 8.48, 24.49], [3.65, 1.48, 24.76], [3.21, 12.34, 6.7], [4.04, 15.84, 6.79], [1.46, 15.74, 6.93], [0.08, 20.52, 7.32], [2.85, 20.19, 7.84], [2.79, 15.99, 7.65], [5.4, 13.76, 7.63], [2.92, 11.36, 7.81], [0.01, 17.73, 7.87], [2.76, 17.51, 8.12], [1.57, 11.67, 8.54], [4.09, 11.5, 8.85], [2.9, 15.09, 8.9], [0.02, 16.19, 9.94], [1.28, 19.36, 9.96], [4.32, 19.38, 9.94], [5.57, 13.71, 10.42], [2.77, 13.21, 10.71], [0.01, 19.57, 10.82], [2.79, 17.31, 10.91], [0.0, 15.13, 11.04], [5.57, 10.86, 11.13], [5.57, 21.02, 11.37], [4.32, 15.3, 11.93], [1.26, 15.3, 11.93], [0.0, 18.56, 11.98], [2.79, 19.75, 13.06], [1.26, 12.37, 13.1], [4.32, 12.37, 13.1], [2.79, 17.3, 13.66], [0.0, 16.83, 13.97], [5.58, 12.57, 13.98], [0.0, 20.98, 14.1], [2.79, 18.75, 14.22], [2.79, 14.49, 14.22], [5.58, 14.02, 14.53], [1.53, 18.95, 15.09], [4.05, 18.95, 15.09], [0.0, 11.57, 15.14], [2.79, 12.76, 16.22], [4.05, 16.02, 16.26], [1.53, 16.02, 16.26], [0.0, 20.95, 16.82], [2.79, 20.48, 17.13], [2.79, 16.22, 17.14], [5.58, 13.99, 17.26], [2.79, 11.76, 17.38], [5.58, 18.14, 17.38], [2.79, 17.67, 17.69], [1.53, 11.96, 18.25], [4.05, 11.96, 18.25], [2.79, 15.22, 18.3], [5.58, 16.41, 19.38], [1.26, 19.67, 19.42], [4.32, 19.67, 19.42], [5.57, 13.95, 19.98], [2.78, 13.5, 20.18], [0.0, 19.87, 20.29], [2.76, 17.62, 20.4], [5.54, 15.4, 20.53], [5.55, 11.13, 20.58], [2.77, 10.66, 20.89], [4.26, 15.61, 21.37], [1.22, 15.57, 21.44], [0.01, 18.87, 21.46], [2.86, 19.97, 22.62], [0.98, 12.52, 23.1], [4.15, 12.83, 22.37], [2.78, 17.48, 23.2], [5.51, 17.17, 23.39], [5.16, 13.03, 23.52], [2.77, 10.48, 23.63], [2.74, 18.95, 23.77], [2.52, 14.76, 23.68], [5.28, 14.51, 23.94], [1.43, 19.11, 24.53], [4.02, 19.09, 24.65], [4.48, 12.28, 24.69], [1.97, 20.75, 43.36], [3.84, 19.02, 43.7], [5.26, 20.13, 42.46], [2.89, 1.6, 42.28], [4.46, 0.53, 41.21], [0.73, 2.31, 40.92], [3.53, 20.96, 39.02], [1.65, 19.15, 38.73], [0.07, 20.16, 37.63], [2.52, 1.54, 37.51], [0.95, 0.52, 36.41], [4.64, 2.31, 36.13], [1.86, 20.94, 34.18], [3.74, 19.15, 33.9], [5.31, 20.16, 32.8], [2.85, 1.54, 32.68], [4.44, 0.52, 31.59], [0.74, 2.33, 31.29], [3.46, 20.9, 29.43], [1.62, 19.12, 29.09], [0.03, 20.2, 28.08], [2.38, 1.51, 28.0], [0.96, 0.45, 26.78], [4.52, 2.06, 26.78], [1.97, 15.42, 43.36], [3.84, 13.7, 43.7], [5.26, 14.8, 42.46], [2.89, 17.57, 42.28], [4.46, 16.49, 41.21], [0.73, 18.28, 40.92], [3.53, 15.64, 39.02], [1.65, 13.83, 38.73], [0.07, 14.84, 37.63], [2.52, 17.5, 37.51], [0.95, 16.49, 36.41], [4.64, 18.28, 36.13], [1.86, 15.62, 34.18], [3.74, 13.83, 33.9], [5.31, 14.84, 32.8], [2.85, 17.5, 32.68], [4.44, 16.49, 31.59], [0.74, 18.29, 31.29], [3.56, 15.67, 29.33], [1.7, 13.89, 29.13], [0.12, 14.87, 27.98], [2.46, 17.49, 27.82], [0.99, 16.42, 26.63], [4.63, 18.3, 26.7], [1.97, 10.1, 43.36], [3.84, 8.38, 43.7], [5.26, 9.48, 42.46], [2.89, 12.24, 42.28], [4.46, 11.17, 41.21], [0.73, 12.96, 40.92], [3.53, 10.32, 39.02], [1.65, 8.51, 38.73], [0.07, 9.52, 37.63], [2.52, 12.18, 37.51], [0.95, 11.17, 36.41], [4.64, 12.96, 36.13], [1.86, 10.29, 34.18], [3.74, 8.51, 33.9], [5.31, 9.52, 32.8], [2.85, 12.18, 32.68], [4.44, 11.17, 31.59], [0.74, 12.97, 31.29], [3.59, 10.24, 29.4], [1.74, 8.44, 29.1], [0.2, 9.59, 28.09], [2.58, 12.17, 27.98], [1.19, 11.08, 26.77], [4.82, 12.74, 26.84], [1.97, 4.78, 43.36], [3.84, 3.06, 43.7], [5.26, 4.16, 42.46], [2.89, 6.92, 42.28], [4.46, 5.85, 41.21], [0.73, 7.63, 40.92], [3.53, 4.99, 39.02], [1.65, 3.18, 38.73], [0.07, 4.2, 37.63], [2.52, 6.86, 37.51], [0.95, 5.84, 36.41], [4.64, 7.63, 36.13], [1.86, 4.97, 34.18], [3.74, 3.18, 33.9], [5.31, 4.2, 32.8], [2.85, 6.86, 32.68], [4.44, 5.84, 31.59], [0.74, 7.65, 31.29], [3.52, 5.0, 29.32], [1.57, 3.26, 29.09], [0.02, 4.22, 27.88], [2.51, 6.83, 27.76], [0.95, 5.83, 26.61], [4.74, 7.71, 26.72]], "relaxed_positions_A": [[0.42, 1.7, 6.7], [1.26, 5.2, 6.79], [4.25, 5.09, 6.93], [2.86, 9.87, 7.32], [0.06, 9.55, 7.84], [5.57, 5.35, 7.65], [2.61, 3.12, 7.63], [0.13, 0.71, 7.81], [2.8, 7.08, 7.87], [5.55, 6.86, 8.12], [4.36, 1.03, 8.54], [1.3, 0.86, 8.85], [0.11, 4.44, 8.9], [2.8, 5.55, 9.94], [4.07, 8.72, 9.96], [1.53, 8.73, 9.94], [2.79, 3.06, 10.42], [5.56, 2.57, 10.71], [2.8, 8.92, 10.82], [0.0, 6.67, 10.91], [2.79, 4.49, 11.04], [2.78, 0.22, 11.13], [2.78, 10.37, 11.37], [1.53, 4.66, 11.93], [4.05, 4.66, 11.93], [2.79, 7.92, 11.98], [5.58, 9.11, 13.06], [4.05, 1.72, 13.1], [1.53, 1.72, 13.1], [0.0, 6.66, 13.66], [2.79, 6.19, 13.97], [2.79, 1.93, 13.98], [2.79, 10.34, 14.1], [0.0, 8.11, 14.22], [5.58, 3.84, 14.22], [2.79, 3.37, 14.53], [4.32, 8.31, 15.09], [1.26, 8.31, 15.09], [2.79, 0.92, 15.14], [5.58, 2.12, 16.22], [1.26, 5.37, 16.26], [4.32, 5.37, 16.26], [2.79, 10.31, 16.82], [0.0, 9.84, 17.13], [0.0, 5.58, 17.14], [2.79, 3.34, 17.26], [5.58, 1.11, 17.38], [2.79, 7.49, 17.38], [5.58, 7.02, 17.69], [4.32, 1.32, 18.25], [1.26, 1.32, 18.25], [0.0, 4.57, 18.3], [2.79, 5.77, 19.38], [4.05, 9.02, 19.42], [1.53, 9.02, 19.42], [2.79, 3.3, 19.98], [0.01, 2.85, 20.24], [2.78, 9.21, 20.31], [0.03, 6.98, 20.42], [2.82, 4.75, 20.54], [2.8, 0.48, 20.64], [0.01, 0.02, 20.88], [1.57, 4.93, 21.44], [4.1, 4.96, 21.38], [2.78, 8.18, 21.45], [5.52, 9.31, 22.53], [4.21, 2.14, 22.44], [1.76, 1.9, 23.02], [0.01, 6.83, 23.14], [2.85, 6.5, 23.52], [3.15, 2.33, 23.56], [5.55, 21.1, 23.63], [0.05, 8.3, 23.68], [0.27, 4.09, 23.72], [3.07, 3.81, 24.0], [4.37, 8.47, 24.59], [1.34, 8.46, 24.47], [3.66, 1.47, 24.73], [3.21, 12.34, 6.7], [4.04, 15.84, 6.79], [1.46, 15.74, 6.93], [0.08, 20.52, 7.32], [2.85, 20.19, 7.84], [2.79, 15.99, 7.65], [5.4, 13.76, 7.63], [2.92, 11.36, 7.81], [0.01, 17.73, 7.87], [2.76, 17.51, 8.12], [1.57, 11.67, 8.54], [4.09, 11.5, 8.85], [2.9, 15.09, 8.9], [0.02, 16.19, 9.94], [1.28, 19.36, 9.96], [4.32, 19.38, 9.94], [5.57, 13.71, 10.42], [2.77, 13.21, 10.71], [0.01, 19.57, 10.82], [2.79, 17.31, 10.91], [0.0, 15.13, 11.04], [5.57, 10.86, 11.13], [5.57, 21.02, 11.37], [4.32, 15.3, 11.93], [1.26, 15.3, 11.93], [0.0, 18.56, 11.98], [2.79, 19.75, 13.06], [1.26, 12.37, 13.1], [4.32, 12.37, 13.1], [2.79, 17.3, 13.66], [0.0, 16.83, 13.97], [5.58, 12.57, 13.98], [0.0, 20.98, 14.1], [2.79, 18.75, 14.22], [2.79, 14.49, 14.22], [5.58, 14.02, 14.53], [1.53, 18.95, 15.09], [4.05, 18.95, 15.09], [0.0, 11.57, 15.14], [2.79, 12.76, 16.22], [4.05, 16.02, 16.26], [1.53, 16.02, 16.26], [0.0, 20.95, 16.82], [2.79, 20.48, 17.13], [2.79, 16.22, 17.14], [5.58, 13.99, 17.26], [2.79, 11.76, 17.38], [5.58, 18.14, 17.38], [2.79, 17.67, 17.69], [1.53, 11.96, 18.25], [4.05, 11.96, 18.25], [2.79, 15.22, 18.3], [5.58, 16.41, 19.38], [1.26, 19.67, 19.42], [4.32, 19.67, 19.42], [5.57, 13.94, 19.96], [2.77, 13.51, 20.24], [0.0, 19.86, 20.3], [2.76, 17.63, 20.44], [5.54, 15.39, 20.53], [5.55, 11.13, 20.6], [2.77, 10.64, 20.9], [4.26, 15.6, 21.36], [1.22, 15.56, 21.44], [0.01, 18.84, 21.45], [2.84, 19.91, 22.57], [0.98, 12.52, 23.11], [4.17, 12.82, 22.35], [2.77, 17.44, 23.21], [5.5, 17.15, 23.4], [5.16, 13.02, 23.52], [2.78, 10.46, 23.65], [2.74, 18.92, 23.75], [2.49, 14.71, 23.85], [5.28, 14.51, 23.94], [1.43, 19.09, 24.5], [4.01, 19.08, 24.62], [4.46, 12.28, 24.68], [1.94, 20.75, 43.38], [3.81, 19.03, 43.72], [5.22, 20.13, 42.48], [2.86, 1.6, 42.3], [4.42, 0.53, 41.24], [0.69, 2.32, 40.95], [3.5, 20.96, 39.04], [1.62, 19.15, 38.75], [0.03, 20.17, 37.66], [2.49, 1.54, 37.53], [0.92, 0.53, 36.43], [4.61, 2.32, 36.15], [1.82, 20.94, 34.21], [3.71, 19.15, 33.93], [5.28, 20.17, 32.83], [2.82, 1.54, 32.7], [4.4, 0.53, 31.61], [0.71, 2.33, 31.32], [3.43, 20.91, 29.44], [1.6, 19.11, 29.09], [0.03, 20.23, 28.07], [2.39, 1.53, 28.0], [1.0, 0.45, 26.74], [4.54, 2.08, 26.79], [1.94, 15.43, 43.38], [3.81, 13.71, 43.72], [5.22, 14.81, 42.48], [2.86, 17.57, 42.3], [4.42, 16.5, 41.24], [0.69, 18.28, 40.95], [3.5, 15.64, 39.04], [1.62, 13.83, 38.75], [0.03, 14.85, 37.66], [2.49, 17.51, 37.53], [0.92, 16.49, 36.43], [4.61, 18.28, 36.15], [1.82, 15.62, 34.21], [3.71, 13.83, 33.93], [5.28, 14.84, 32.83], [2.82, 17.51, 32.7], [4.4, 16.49, 31.61], [0.71, 18.3, 31.32], [3.52, 15.68, 29.35], [1.66, 13.88, 29.12], [0.09, 14.9, 27.98], [2.46, 17.5, 27.8], [0.99, 16.42, 26.6], [4.64, 18.31, 26.7], [1.94, 10.11, 43.38], [3.81, 8.38, 43.72], [5.22, 9.49, 42.48], [2.86, 12.25, 42.3], [4.42, 11.17, 41.24], [0.69, 12.96, 40.95], [3.5, 10.32, 39.04], [1.62, 8.51, 38.75], [0.03, 9.52, 37.66], [2.49, 12.19, 37.53], [0.92, 11.17, 36.43], [4.61, 12.96, 36.15], [1.82, 10.3, 34.21], [3.71, 8.51, 33.93], [5.28, 9.52, 32.83], [2.82, 12.19, 32.7], [4.4, 11.17, 31.61], [0.71, 12.98, 31.32], [3.55, 10.27, 29.4], [1.7, 8.44, 29.1], [0.19, 9.62, 28.08], [2.57, 12.21, 27.95], [1.2, 11.07, 26.73], [4.83, 12.76, 26.85], [1.94, 4.78, 43.38], [3.81, 3.06, 43.72], [5.22, 4.16, 42.48], [2.86, 6.93, 42.3], [4.42, 5.85, 41.24], [0.69, 7.64, 40.95], [3.5, 5.0, 39.04], [1.62, 3.19, 38.75], [0.03, 4.2, 37.66], [2.49, 6.86, 37.53], [0.92, 5.85, 36.43], [4.61, 7.64, 36.15], [1.82, 4.98, 34.21], [3.71, 3.19, 33.93], [5.28, 4.2, 32.83], [2.82, 6.86, 32.7], [4.4, 5.85, 31.61], [0.71, 7.65, 31.32], [3.48, 5.02, 29.34], [1.54, 3.27, 29.1], [0.01, 4.25, 27.89], [2.5, 6.85, 27.75], [0.96, 5.82, 26.59], [4.74, 7.71, 26.73]], "largest_force_eV_per_A": 0.028}, "run_times": ["structure search with the learned potential PET-MAD and D3 (252 atoms): 716 s on 16 vCPUs (AMD EPYC).", "r²SCAN+rVV10 potentials and edges of a bulk crystal in our DFT code, 2 runs (12 to 13 atoms): 5 to 7 s each on 16 vCPUs (AMD EPYC).", "HSE06 band edges of a bulk crystal in our DFT code, 2 runs (12 to 13 atoms): 13 to 21 s each on 16 vCPUs (AMD EPYC, Intel Xeon).", "r²SCAN+rVV10 relaxation of a slab in our DFT code, 3 runs (96 to 252 atoms): 149 to 2,383 s each on 16 vCPUs (AMD EPYC).", "r²SCAN+rVV10 single point of a slab in our DFT code, 3 runs (96 to 252 atoms): 107 to 511 s each on 16 vCPUs (AMD EPYC)."]}